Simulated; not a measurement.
{"material": "amorphous Al₅₆Si₃₁Mg₁₃ oxide", "family": "silicate, aluminate and oxynitride glasses", "design": {"Al": 56, "Mg": 13, "Sr": 0, "La": 0, "Y": 0, "Sc": 0, "Ta": 0, "Ti": 0, "nitrogen": 0}, "nominal_atomic_percent": {"Al": 21.62, "Si": 11.97, "Mg": 5.02, "O": 61.39}, "method": "One small cell of this glass, which a learned potential quenched from the melt. r²SCAN in the DFT code relaxed the atoms without spin, in a cell whose volume the potential had set, and HSE06 was run on the result. A gap lies between a cell's highest filled and lowest empty levels at Γ, so tail and defect states count. The formation energy is from the elements' crystals and O₂ and N₂ molecules, with no correction. The quench is many orders of magnitude faster than any real melt's, and the glass has no hydrogen or pores, so a deposited film may be denser or lighter. This composition may crystallise or unmix when it is really melted.", "check_against_measurements": "None of these values has been checked against measurements.", "atoms_in_the_cell": {"Al": 18, "Mg": 4, "O": 51, "Si": 10}, "shows_crystalline_order": false, "formation_energy_ev_per_atom": -3.014, "r2scan_gap_ev": 3.98, "hse06_gap_ev": 5.067, "relaxation": {"converged": true, "steps": 6, "energy_change_ev": -0.081, "largest_force_left_ev_per_angstrom": 0.027}, "structure_from_the_learned_potential": {"cubic_cell_side_angstrom": 10.167, "positions_angstrom": {"Al": [[9.822, 5.039, 3.997], [8.951, 8.019, 3.289], [6.568, 9.731, 4.017], [8.767, 6.28, 8.192], [5.934, 7.48, 2.333], [5.356, 4.503, 2.052], [7.264, 7.09, 5.507], [7.512, 1.436, 9.666], [7.251, 9.227, 7.403], [7.728, 5.732, 0.297], [4.511, 6.886, 5.324], [0.583, 4.437, 9.751], [6.789, 2.281, 6.93], [9.754, 2.564, 5.591], [4.693, 8.179, 9.59], [1.429, 1.462, 0.738], [5.56, 5.754, 8.127], [3.68, 2.641, 5.443]], "Mg": [[1.336, 5.214, 6.795], [3.173, 5.459, 0.327], [4.522, 0.07, 7.646], [3.587, 9.757, 2.063]], "O": [[5.932, 8.716, 8.494], [5.804, 6.381, 6.463], [7.293, 8.595, 2.784], [2.295, 9.764, 3.877], [3.18, 3.364, 3.955], [0.805, 9.426, 7.626], [9.804, 9.324, 3.999], [5.861, 1.021, 0.113], [3.855, 8.464, 5.78], [1.136, 8.326, 9.96], [3.601, 0.891, 5.84], [7.31, 2.697, 8.492], [6.336, 0.606, 7.015], [4.777, 8.343, 1.233], [6.44, 5.928, 1.485], [7.9, 2.805, 5.52], [8.219, 7.495, 7.074], [1.268, 5.31, 3.351], [8.935, 4.501, 0.512], [7.037, 8.878, 5.493], [5.696, 6.978, 4.016], [4.779, 4.236, 7.958], [3.226, 5.775, 4.994], [1.203, 5.863, 0.457], [7.18, 5.651, 8.807], [6.278, 3.78, 3.301], [2.691, 3.355, 6.742], [8.487, 0.048, 8.618], [4.818, 3.452, 0.731], [2.349, 4.061, 9.237], [3.291, 9.019, 8.772], [1.813, 6.963, 7.674], [3.935, 1.959, 8.758], [3.766, 5.308, 2.326], [8.641, 6.529, 4.335], [4.5, 6.451, 9.381], [0.487, 1.602, 4.443], [9.868, 1.638, 7.039], [0.041, 4.28, 5.54], [8.982, 6.966, 9.885], [9.906, 7.449, 2.0], [0.921, 0.494, 2.048], [3.264, 1.241, 0.96], [0.665, 3.09, 0.918], [5.498, 2.772, 5.596], [4.777, 9.788, 3.708], [6.89, 1.225, 3.762], [0.747, 1.106, 9.383], [8.399, 1.957, 0.942], [9.107, 3.752, 2.988], [10.045, 5.064, 8.233]], "Si": [[1.785, 8.371, 8.419], [0.736, 0.256, 3.627], [9.238, 3.199, 1.492], [2.79, 4.925, 3.654], [3.426, 3.436, 8.18], [0.262, 7.194, 0.532], [3.596, 9.754, 4.87], [6.674, 2.676, 4.368], [10.074, 0.531, 8.16], [4.551, 1.946, 0.166]]}}, "structure_relaxed_by_dft": {"cubic_cell_side_angstrom": 10.167, "positions_angstrom": {"Al": [[9.83, 5.041, 3.985], [8.947, 8.032, 3.29], [6.584, 9.745, 4.013], [8.772, 6.269, 8.202], [5.913, 7.498, 2.33], [5.362, 4.495, 2.071], [7.293, 7.107, 5.529], [7.519, 1.419, 9.678], [7.259, 9.236, 7.405], [7.714, 5.718, 0.297], [4.509, 6.882, 5.322], [0.572, 4.433, 9.756], [6.779, 2.263, 6.956], [9.756, 2.568, 5.585], [4.686, 8.193, 9.59], [1.437, 1.462, 0.729], [5.552, 5.792, 8.132], [3.666, 2.636, 5.453]], "Mg": [[1.342, 5.223, 6.802], [3.151, 5.486, 0.333], [4.514, 10.156, 7.566], [3.593, 9.804, 2.077]], "O": [[5.924, 8.678, 8.466], [5.818, 6.398, 6.452], [7.289, 8.599, 2.764], [2.297, 9.738, 3.884], [3.163, 3.355, 3.964], [0.793, 9.41, 7.606], [9.785, 9.344, 4.006], [5.869, 0.977, 0.118], [3.893, 8.484, 5.811], [1.119, 8.316, 9.942], [3.581, 0.88, 5.832], [7.295, 2.679, 8.518], [6.326, 0.59, 7.021], [4.741, 8.352, 1.236], [6.435, 5.936, 1.494], [7.887, 2.799, 5.539], [8.242, 7.48, 7.078], [1.272, 5.309, 3.338], [8.919, 4.487, 0.514], [7.073, 8.882, 5.481], [5.644, 7.002, 3.99], [4.753, 4.286, 7.941], [3.222, 5.767, 4.997], [1.183, 5.865, 0.458], [7.174, 5.643, 8.804], [6.269, 3.809, 3.349], [2.682, 3.347, 6.755], [8.494, 0.051, 8.611], [4.885, 3.436, 0.736], [2.356, 4.08, 9.242], [3.285, 9.016, 8.755], [1.834, 6.956, 7.66], [3.981, 1.989, 8.75], [3.764, 5.294, 2.32], [8.644, 6.537, 4.327], [4.49, 6.468, 9.399], [0.501, 1.622, 4.422], [9.858, 1.639, 7.033], [0.047, 4.289, 5.531], [8.967, 6.954, 9.894], [9.921, 7.459, 2.011], [0.947, 0.469, 2.036], [3.281, 1.263, 0.943], [0.661, 3.092, 0.923], [5.484, 2.757, 5.619], [4.783, 9.792, 3.715], [6.887, 1.242, 3.756], [0.758, 1.113, 9.372], [8.409, 1.936, 0.956], [9.112, 3.74, 2.998], [10.044, 5.05, 8.232]], "Si": [[1.779, 8.36, 8.401], [0.737, 0.259, 3.625], [9.234, 3.195, 1.493], [2.791, 4.916, 3.658], [3.428, 3.45, 8.188], [0.248, 7.196, 0.537], [3.601, 9.747, 4.867], [6.66, 2.678, 4.397], [10.08, 0.524, 8.148], [4.59, 1.943, 0.153]]}}, "run_times": ["a learned potential's quench at 7 K/ps in LAMMPS, 4 melts to a run, 4 runs (396 to 399 atoms): 2,745 to 4,376 s each on 4 vCPUs (AMD EPYC, Intel Xeon).", "a learned potential's quench of 6 small cells in LAMMPS (83 atoms): 190 s on 4 vCPUs (AMD EPYC).", "r²SCAN relaxation, 6 runs (83 atoms): 16 to 36 s each on 16 vCPUs (AMD EPYC).", "r²SCAN single point, 6 runs (83 atoms): 5 to 14 s each on 16 vCPUs (AMD EPYC, Intel Xeon).", "HSE06 single point, 6 runs (83 atoms): 13 to 27 s each on 16 vCPUs (AMD EPYC, Intel Xeon)."]}